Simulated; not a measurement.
{"series": "Clusters of 2 atoms on bare rutile TiO₂(110)", "what_changes": "the metal", "about": "These values are gathered from the members' own records, and the series may have further members that aren't given here. A pair of members is compared in the methods that have both. The methods disagree on it if two put it in opposite orders, each by more than any stated margin, and it's otherwise too close to tell if one is within that margin. Signs are counted likewise. A percentage is null where the mean size is within the margin. Agreement between methods doesn't show that they're right.", "quantities": [{"quantity": "binding per atom, against lone adatoms, in eV", "methods_and_checks": ["Slab DFT in our DFT code, on the lowest flat and heaped clusters that a search with learned potentials and DFT found. Each semilocal method relaxed those, and any hybrid's or VASP's values are single points. A positive binding is a gain. One that breaks or much stretches a bond of the slab counts as reacted, and is used only where no other was found, or where most clusters react. A cluster is heaped if an atom sits on top of others, or stands over 1.2 Å above one and clearly further from the slab, so an upright one counts. Any other is called flat, and can be tilted, puckered or even three-dimensional. Either may be a saddle. This method missed our own marks against measurements. In r²SCAN+rVV10, dimers' binding on metals had a median error of 47% (0.09 eV; always guessing the measured median gives 34%), too strong in 6 of 14, with the right sign in 10 of 11 changes over 0.1 eV. Lone atoms' binding, nearly all on metals, had a median error of 26% (0.53 eV; always guessing the measured median gives 15%), too strong in 21 of 26, with the right sign in 48 of 62 changes over 0.1 eV. Whether the flat cluster of six is the lower gave the observed wetting in 50 of 59 pairs, and wrongly said 'wets' in 9 and 'does not wet' in 0, while guessing that metals alone are wetted gets 50. No nitride, silica or passivated face was among these. The search can miss a form's lowest cluster, and the slab, its mesh or a sheet's cell can be too small. A search of twice the effort from another seed, on 25 random pairs whose surface mostly stays intact, ended over 0.1 eV lower for 8 of 129 structures and as much higher for 1 (by at most 1.2 eV, or 11% of that one's binding against free atoms). It found 6 forms that the first hadn't, and missed 3. With a denser mesh (and a metal one layer thicker) or a wider sheet, the binding per atom of 12 clusters of four against free atoms moved by at most 0.09 eV (2%). Heaped less flat moved by at most 0.11 eV (10% of its mean size), but for one case whose new search missed the lowest heap, by 2.0 eV."], "members": [{"member": "Ag", "note": "Its own record lists doubts.", "r²SCAN+rVV10": 0.75, "PBEsol": 0.75, "rev-vdW-DF2": 0.74, "HSE06+D3(BJ)": 1.0}, {"member": "Al", "note": "The cluster that the energies use lies wholly beneath the slab's top layer, so they say nothing of how the metal binds to this surface or wets it. Its own record lists doubts.", "r²SCAN+rVV10": -0.04, "PBEsol": -0.16, "rev-vdW-DF2": -0.14, "HSE06+D3(BJ)": 0.41}, {"member": "Au", "r²SCAN+rVV10": 1.29, "PBEsol": 1.39, "rev-vdW-DF2": 1.25, "HSE06+D3(BJ)": 1.27}, {"member": "Bi", "r²SCAN+rVV10": 0.73, "PBEsol": 0.87, "rev-vdW-DF2": 0.83, "HSE06+D3(BJ)": 0.75}, {"member": "Co", "note": "The cluster that the energies use lies wholly beneath the slab's top layer, so they say nothing of how the metal binds to this surface or wets it. Its own record lists doubts.", "r²SCAN+rVV10": -0.12, "PBEsol": -0.13, "rev-vdW-DF2": -0.12}, {"member": "Cu", "note": "Its own record lists doubts.", "r²SCAN+rVV10": 0.46, "PBEsol": 0.3, "rev-vdW-DF2": 0.37, "HSE06+D3(BJ)": 0.7}, {"member": "Fe", "note": "Its own record lists doubts.", "r²SCAN+rVV10": 0.29, "PBEsol": 0.05, "rev-vdW-DF2": 0.07, "HSE06+D3(BJ)": 0.45}, {"member": "In", "note": "Its own record lists doubts.", "r²SCAN+rVV10": -0.18, "PBEsol": -0.19, "HSE06+D3(BJ)": -0.04}, {"member": "Ir", "r²SCAN+rVV10": 1.32, "HSE06+D3(BJ)": 1.31}, {"member": "Mg", "note": "Its own record lists doubts.", "r²SCAN+rVV10": 0.07, "PBEsol": 0.01, "rev-vdW-DF2": 0.05, "HSE06+D3(BJ)": 0.48}, {"member": "Mo", "note": "Its own record lists doubts.", "r²SCAN+rVV10": 0.75, "PBEsol": 1.02, "HSE06+D3(BJ)": 0.9}, {"member": "Nb", "note": "A reacted structure lies 1.7 eV lower in r²SCAN+rVV10. Its own record lists doubts.", "r²SCAN+rVV10": 0.36, "HSE06+D3(BJ)": 0.7}, {"member": "Ni", "note": "Its own record lists doubts.", "r²SCAN+rVV10": 0.33, "rev-vdW-DF2": 0.15, "HSE06+D3(BJ)": 0.37}, {"member": "Pd", "note": "Its own record lists doubts.", "r²SCAN+rVV10": 0.37, "PBEsol": 0.42, "rev-vdW-DF2": 0.35, "HSE06+D3(BJ)": 0.23}, {"member": "Pt", "note": "Its own record lists doubts.", "r²SCAN+rVV10": 0.86, "PBEsol": 0.84, "rev-vdW-DF2": 0.65, "HSE06+D3(BJ)": 0.78}, {"member": "Re", "note": "Its own record lists doubts.", "r²SCAN+rVV10": 1.58, "PBEsol": 1.55, "rev-vdW-DF2": 1.35, "HSE06+D3(BJ)": 1.93}, {"member": "Rh", "r²SCAN+rVV10": 0.63, "PBEsol": 0.82, "rev-vdW-DF2": 0.7, "HSE06+D3(BJ)": 0.51}, {"member": "Ru", "note": "Its own record lists doubts.", "r²SCAN+rVV10": 0.98, "PBEsol": 1.02, "rev-vdW-DF2": 0.97, "HSE06+D3(BJ)": 0.68}, {"member": "Sb", "note": "Its own record lists doubts.", "r²SCAN+rVV10": 0.67, "PBEsol": 0.54, "rev-vdW-DF2": 0.55, "HSE06+D3(BJ)": 1.34}, {"member": "Ta", "note": "A reacted structure lies 2.0 eV lower in r²SCAN+rVV10. Its own record lists doubts.", "r²SCAN+rVV10": 0.88, "HSE06+D3(BJ)": 0.87}, {"member": "Ti", "note": "A reacted structure lies 1.6 eV lower in r²SCAN+rVV10. Its own record lists doubts.", "r²SCAN+rVV10": -0.22, "HSE06+D3(BJ)": -0.09}, {"member": "W", "note": "A reacted structure lies 0.6 eV lower in r²SCAN+rVV10. Its own record lists doubts.", "r²SCAN+rVV10": 0.84, "PBEsol": 0.97, "rev-vdW-DF2": 0.79}, {"member": "Zn", "note": "Its own record lists doubts.", "r²SCAN+rVV10": 0.51, "PBEsol": 0.53, "rev-vdW-DF2": 0.19, "HSE06+D3(BJ)": 0.22}]}, {"quantity": "energy per atom over the bulk metal, in eV", "methods_and_checks": ["Slab DFT in our DFT code, on the lowest flat and heaped clusters that a search with learned potentials and DFT found. Each semilocal method relaxed those, and any hybrid's or VASP's values are single points. A positive binding is a gain. One that breaks or much stretches a bond of the slab counts as reacted, and is used only where no other was found, or where most clusters react. A cluster is heaped if an atom sits on top of others, or stands over 1.2 Å above one and clearly further from the slab, so an upright one counts. Any other is called flat, and can be tilted, puckered or even three-dimensional. Either may be a saddle. This method missed our own marks against measurements. In r²SCAN+rVV10, dimers' binding on metals had a median error of 47% (0.09 eV; always guessing the measured median gives 34%), too strong in 6 of 14, with the right sign in 10 of 11 changes over 0.1 eV. Lone atoms' binding, nearly all on metals, had a median error of 26% (0.53 eV; always guessing the measured median gives 15%), too strong in 21 of 26, with the right sign in 48 of 62 changes over 0.1 eV. Whether the flat cluster of six is the lower gave the observed wetting in 50 of 59 pairs, and wrongly said 'wets' in 9 and 'does not wet' in 0, while guessing that metals alone are wetted gets 50. No nitride, silica or passivated face was among these. The search can miss a form's lowest cluster, and the slab, its mesh or a sheet's cell can be too small. A search of twice the effort from another seed, on 25 random pairs whose surface mostly stays intact, ended over 0.1 eV lower for 8 of 129 structures and as much higher for 1 (by at most 1.2 eV, or 11% of that one's binding against free atoms). It found 6 forms that the first hadn't, and missed 3. With a denser mesh (and a metal one layer thicker) or a wider sheet, the binding per atom of 12 clusters of four against free atoms moved by at most 0.09 eV (2%). Heaped less flat moved by at most 0.11 eV (10% of its mean size), but for one case whose new search missed the lowest heap, by 2.0 eV."], "members": [{"member": "Ag", "note": "Its own record lists doubts.", "r²SCAN+rVV10": 1.34, "PBEsol": 1.4, "rev-vdW-DF2": 1.21}, {"member": "Al", "note": "The cluster that the energies use lies wholly beneath the slab's top layer, so they say nothing of how the metal binds to this surface or wets it. Its own record lists doubts.", "r²SCAN+rVV10": -1.26, "PBEsol": -1.23, "rev-vdW-DF2": -1.18}, {"member": "Au", "r²SCAN+rVV10": 1.49, "PBEsol": 1.52, "rev-vdW-DF2": 1.36}, {"member": "Co", "note": "The cluster that the energies use lies wholly beneath the slab's top layer, so they say nothing of how the metal binds to this surface or wets it. Its own record lists doubts.", "r²SCAN+rVV10": 1.64, "PBEsol": 1.88, "rev-vdW-DF2": 2.0}, {"member": "Cu", "note": "Its own record lists doubts.", "r²SCAN+rVV10": 1.57, "PBEsol": 1.63, "rev-vdW-DF2": 1.4}, {"member": "Fe", "note": "Its own record lists doubts.", "r²SCAN+rVV10": 1.76, "PBEsol": 2.24, "rev-vdW-DF2": 2.07}, {"member": "Ir", "r²SCAN+rVV10": 3.59, "PBEsol": 3.66, "rev-vdW-DF2": 3.55}, {"member": "Mg", "note": "Its own record lists doubts.", "r²SCAN+rVV10": -0.73, "PBEsol": -0.63, "rev-vdW-DF2": -0.85}, {"member": "Mo", "note": "Its own record lists doubts.", "r²SCAN+rVV10": 2.81, "PBEsol": 2.93, "rev-vdW-DF2": 2.81}, {"member": "Nb", "note": "A reacted structure lies 1.7 eV lower in r²SCAN+rVV10. Its own record lists doubts.", "r²SCAN+rVV10": 1.67, "PBEsol": 1.75, "rev-vdW-DF2": 1.69}, {"member": "Ni", "note": "Its own record lists doubts.", "r²SCAN+rVV10": 1.87, "PBEsol": 2.12, "rev-vdW-DF2": 1.98}, {"member": "Pd", "note": "Its own record lists doubts.", "r²SCAN+rVV10": 2.07, "PBEsol": 2.16, "rev-vdW-DF2": 2.0}, {"member": "Pt", "note": "Its own record lists doubts.", "r²SCAN+rVV10": 2.67, "PBEsol": 2.86, "rev-vdW-DF2": 2.72}, {"member": "Re", "note": "Its own record lists doubts.", "r²SCAN+rVV10": 3.64, "PBEsol": 3.63, "rev-vdW-DF2": 3.52}, {"member": "Rh", "r²SCAN+rVV10": 2.51, "PBEsol": 2.65, "rev-vdW-DF2": 2.56}, {"member": "Ru", "note": "Its own record lists doubts.", "r²SCAN+rVV10": 3.11, "PBEsol": 3.23, "rev-vdW-DF2": 3.11}, {"member": "Ta", "note": "A reacted structure lies 2.0 eV lower in r²SCAN+rVV10. Its own record lists doubts.", "r²SCAN+rVV10": 1.92, "PBEsol": 1.85, "rev-vdW-DF2": 1.77}, {"member": "Ti", "note": "A reacted structure lies 1.6 eV lower in r²SCAN+rVV10. Its own record lists doubts.", "r²SCAN+rVV10": -0.15}, {"member": "W", "note": "A reacted structure lies 0.6 eV lower in r²SCAN+rVV10. Its own record lists doubts.", "r²SCAN+rVV10": 3.59, "PBEsol": 3.54, "rev-vdW-DF2": 3.44}, {"member": "Zn", "note": "Its own record lists doubts.", "r²SCAN+rVV10": 0.78, "PBEsol": 0.8, "rev-vdW-DF2": 0.63}], "agreement": {"margin": 0.04, "all methods": {"on_each_member's_sign": {"agree": 19, "disagree": 0}, "on_each_pair's_order": {"agree": 159, "disagree": 5, "too_close_to_tell": 7}}, "PBEsol against r²SCAN+rVV10": {"on_each_member's_sign": {"agree": 19, "disagree": 0}, "on_each_pair's_order": {"agree": 162, "disagree": 4, "too_close_to_tell": 5}, "mean_difference": 0.103, "mean_absolute_difference_as_percent_of_the_mean_size": 5.5, "mean_absolute_difference_in_changes_between_members_as_percent_of_their_mean_size": 9.2}, "rev-vdW-DF2 against r²SCAN+rVV10": {"on_each_member's_sign": {"agree": 19, "disagree": 0}, "on_each_pair's_order": {"agree": 159, "disagree": 5, "too_close_to_tell": 7}, "mean_difference": -0.0132, "mean_absolute_difference_as_percent_of_the_mean_size": 5.5, "mean_absolute_difference_in_changes_between_members_as_percent_of_their_mean_size": 11.3}}}, {"quantity": "heaped less flat, for the whole cluster (positive if flat is lower), in eV", "methods_and_checks": ["Slab DFT in our DFT code, on the lowest flat and heaped clusters that a search with learned potentials and DFT found. Each semilocal method relaxed those, and any hybrid's or VASP's values are single points. A positive binding is a gain. One that breaks or much stretches a bond of the slab counts as reacted, and is used only where no other was found, or where most clusters react. A cluster is heaped if an atom sits on top of others, or stands over 1.2 Å above one and clearly further from the slab, so an upright one counts. Any other is called flat, and can be tilted, puckered or even three-dimensional. Either may be a saddle. This method missed our own marks against measurements. In r²SCAN+rVV10, dimers' binding on metals had a median error of 47% (0.09 eV; always guessing the measured median gives 34%), too strong in 6 of 14, with the right sign in 10 of 11 changes over 0.1 eV. Lone atoms' binding, nearly all on metals, had a median error of 26% (0.53 eV; always guessing the measured median gives 15%), too strong in 21 of 26, with the right sign in 48 of 62 changes over 0.1 eV. Whether the flat cluster of six is the lower gave the observed wetting in 50 of 59 pairs, and wrongly said 'wets' in 9 and 'does not wet' in 0, while guessing that metals alone are wetted gets 50. No nitride, silica or passivated face was among these. The search can miss a form's lowest cluster, and the slab, its mesh or a sheet's cell can be too small. A search of twice the effort from another seed, on 25 random pairs whose surface mostly stays intact, ended over 0.1 eV lower for 8 of 129 structures and as much higher for 1 (by at most 1.2 eV, or 11% of that one's binding against free atoms). It found 6 forms that the first hadn't, and missed 3. With a denser mesh (and a metal one layer thicker) or a wider sheet, the binding per atom of 12 clusters of four against free atoms moved by at most 0.09 eV (2%). Heaped less flat moved by at most 0.11 eV (10% of its mean size), but for one case whose new search missed the lowest heap, by 2.0 eV."], "members": [{"member": "Au", "r²SCAN+rVV10": 0.82, "PBEsol": 0.72, "rev-vdW-DF2": 0.61, "HSE06+D3(BJ)": 0.73}, {"member": "Bi", "r²SCAN+rVV10": 0.6, "PBEsol": 0.49, "rev-vdW-DF2": 0.5, "HSE06+D3(BJ)": 0.75}, {"member": "Cu", "note": "Its own record lists doubts.", "r²SCAN+rVV10": 1.38, "PBEsol": 1.12, "rev-vdW-DF2": 1.02, "HSE06+D3(BJ)": 1.48}, {"member": "Ir", "r²SCAN+rVV10": 1.41, "PBEsol": 1.72, "rev-vdW-DF2": 1.28, "HSE06+D3(BJ)": 1.43}, {"member": "Pt", "note": "Its own record lists doubts.", "r²SCAN+rVV10": 1.4, "PBEsol": 1.03, "rev-vdW-DF2": 0.93, "HSE06+D3(BJ)": 1.28}, {"member": "Re", "note": "Its own record lists doubts.", "r²SCAN+rVV10": 1.65, "PBEsol": 2.0, "rev-vdW-DF2": 1.65, "HSE06+D3(BJ)": 1.28}, {"member": "Sb", "note": "Its own record lists doubts.", "r²SCAN+rVV10": 0.64, "PBEsol": 0.54, "rev-vdW-DF2": 0.52, "HSE06+D3(BJ)": 0.78}, {"member": "Zn", "note": "Its own record lists doubts.", "r²SCAN+rVV10": 0.64, "PBEsol": 0.62, "rev-vdW-DF2": 0.43, "HSE06+D3(BJ)": 0.47}], "agreement": {"margin": 0.05, "all methods": {"on_each_member's_sign": {"agree": 8, "disagree": 0}, "on_each_pair's_order": {"agree": 17, "disagree": 4, "too_close_to_tell": 7}}, "PBEsol against r²SCAN+rVV10": {"on_each_member's_sign": {"agree": 8, "disagree": 0}, "on_each_pair's_order": {"agree": 22, "disagree": 0, "too_close_to_tell": 6}, "mean_difference": -0.0375, "mean_absolute_difference_as_percent_of_the_mean_size": 19.0, "mean_absolute_difference_in_changes_between_members_as_percent_of_their_mean_size": 58.1}, "rev-vdW-DF2 against r²SCAN+rVV10": {"on_each_member's_sign": {"agree": 8, "disagree": 0}, "on_each_pair's_order": {"agree": 22, "disagree": 0, "too_close_to_tell": 6}, "mean_difference": -0.2, "mean_absolute_difference_as_percent_of_the_mean_size": 18.7, "mean_absolute_difference_in_changes_between_members_as_percent_of_their_mean_size": 35.2}, "HSE06+D3(BJ) against r²SCAN+rVV10": {"on_each_member's_sign": {"agree": 8, "disagree": 0}, "on_each_pair's_order": {"agree": 17, "disagree": 2, "too_close_to_tell": 9}, "mean_difference": -0.0425, "mean_absolute_difference_as_percent_of_the_mean_size": 13.6, "mean_absolute_difference_in_changes_between_members_as_percent_of_their_mean_size": 42.5}}}]}